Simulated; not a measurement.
{"formula": "LaCu3In2", "space_group": "Cmmm", "property": "Bader charges", "method": {"name": "r²SCAN, with Bader's analysis of the density", "program": "our DFT code", "known_error": "In our tests on over 100 crystals, our DFT code's and VASP's mean charges of an element differed by 0.01 e in the median, and by about 0.3 e at most, in perchlorates, where our DFT code's match a calculation with all the electrons."}, "notes": ["A Bader charge is not an oxidation state: in a salt it's usually smaller, and in an alloy it also counts how the atoms share the space.", "Our own script averages the atoms' charges, and gives any maximum of the density on a bond between two like atoms of a non-metal or metalloid to those atoms.", "Electrons between the atoms, as in an electride, count as an atom's unless the density has a maximum there."], "values": {"mean_charges_e": {"La": 1.44, "Cu": -0.35, "In": -0.19}, "mean_basin_volumes_Å3": {"La": 23.2, "Cu": 15.8, "In": 22.5}}, "structure": {"cell": {"a": 5.826, "b": 9.167, "c": 4.327}, "sites": [["La", "2a", 0, 0, 0], ["Cu", "2c", 0.5, 0, 0.5], ["Cu", "4i", 0, 0.3587, 0], ["In", "4f", 0.25, 0.25, 0.5]], "relaxed_in": "r²SCAN", "starting_structure": "a guess, made by putting other elements into another crystal's structure, and relaxing or resizing it with learned potentials"}, "ground_state": {"method": "r²SCAN", "program": "our DFT code", "energy_above_hull_meV_per_atom": 28, "magnetic_order": "none"}, "run_times": {"this_property": ["Our DFT code, r²SCAN single point with Bader charges (6 atoms, 768 k-points): 38 s on 4 vCPUs (AMD EPYC)."]}}